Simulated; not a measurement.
{"series": "added X (19.4 per nm², or 3/2 for each (1×1) cell of the unreconstructed face), on TiN(111), with a full layer of O in the places of the next N", "what_changes": "the halogen X", "about": "These values are gathered from the members' own records, and the series may have further members that aren't given here. A pair of members is compared in the methods that have both. The methods disagree on it if two put it in opposite orders, each by more than any stated margin, and it's otherwise too close to tell if one is within that margin. Signs are counted likewise. A percentage is null where the mean size is within the margin. Agreement between methods doesn't show that they're right.", "quantities": [{"quantity": "the mean energy of 1/2 X₂(g) → X(surface), in eV", "methods_and_checks": ["r²SCAN+rVV10, on the lowest structures that a search on learned potentials and DFT's relaxations found. A mean or a change counts from the starting surface. RPBE and rev-vdW-DF2 are single points on the r²SCAN+rVV10 structures and lattice, and of those only rev-vdW-DF2 has dispersion. The cell keeps the untreated lattice, so a modified layer can be strained. Energies have no zero-point, thermal or spin–orbit terms, and none is a barrier. These values haven't been checked against measurements."], "members": [{"member": "F", "note": "Back bonds broken in the cell: 36. Added atoms that lie beneath a neighbour: 6. Atoms other than H, N, O, S and halogens that lie over 1.2 Å from the starting places that they best match: 10 Ti (up to 5.4 Å; 10 lifted by over 1.5 Å, and at most 4.6). With so many moved, another matching of the atoms could give far fewer broken and new bonds. New bonds among the surface's own atoms: 2 Ti–O.", "r²SCAN+rVV10": -3.61, "RPBE": -3.23, "rev-vdW-DF2": -3.31}, {"member": "Cl", "note": "Back bonds broken in the cell: 45. Added atoms that lie beneath a neighbour: 3. Atoms other than H, N, O, S and halogens that lie over 1.2 Å from the starting places that they best match: 12 Ti (up to 5.8 Å; 9 lifted by over 1.5 Å, and at most 5.7). With so many moved, another matching of the atoms could give far fewer broken and new bonds. New bonds among the surface's own atoms: 6 Ti–O.", "r²SCAN+rVV10": -1.3, "RPBE": -0.88, "rev-vdW-DF2": -1.06}], "agreement": {"margin": 0.03, "all methods": {"on_each_member's_sign": {"agree": 2, "disagree": 0}, "on_each_pair's_order": {"agree": 1, "disagree": 0}}, "RPBE against r²SCAN+rVV10": {"on_each_member's_sign": {"agree": 2, "disagree": 0}, "on_each_pair's_order": {"agree": 1, "disagree": 0}, "mean_difference": 0.4, "mean_absolute_difference_as_percent_of_the_mean_size": 16.3, "mean_absolute_difference_in_changes_between_members_as_percent_of_their_mean_size": 1.7}, "rev-vdW-DF2 against r²SCAN+rVV10": {"on_each_member's_sign": {"agree": 2, "disagree": 0}, "on_each_pair's_order": {"agree": 1, "disagree": 0}, "mean_difference": 0.27, "mean_absolute_difference_as_percent_of_the_mean_size": 11.0, "mean_absolute_difference_in_changes_between_members_as_percent_of_their_mean_size": 2.6}}}, {"quantity": "the change of the work function, in eV", "methods_and_checks": ["r²SCAN+rVV10, on the lowest structures that a search on learned potentials and DFT's relaxations found. A mean or a change counts from the starting surface. RPBE and rev-vdW-DF2 are single points on the r²SCAN+rVV10 structures and lattice, and of those only rev-vdW-DF2 has dispersion. The cell keeps the untreated lattice, so a modified layer can be strained. Energies have no zero-point, thermal or spin–orbit terms, and none is a barrier. These values haven't been checked against measurements. A rebuilt layer's shift of levels depends on the structure that its search ended in, which all the methods share. In 76 such layers a second search moved it by a mean 22% (0.24 eV) in r²SCAN+rVV10, and by up to 2 eV, with a change of sign. It moved 78 plain overlayers' shifts by a mean 4%, and seven of those by 0.05 to 0.5 eV."], "members": [{"member": "F", "r²SCAN+rVV10": 1.66, "RPBE": 1.62, "rev-vdW-DF2": 1.56}, {"member": "Cl", "r²SCAN+rVV10": 0.81, "RPBE": 0.83, "rev-vdW-DF2": 0.66}], "agreement": {"margin": 0.03, "all methods": {"on_each_member's_sign": {"agree": 2, "disagree": 0}, "on_each_pair's_order": {"agree": 1, "disagree": 0}}, "RPBE against r²SCAN+rVV10": {"on_each_member's_sign": {"agree": 2, "disagree": 0}, "on_each_pair's_order": {"agree": 1, "disagree": 0}, "mean_difference": -0.01, "mean_absolute_difference_as_percent_of_the_mean_size": 2.4, "mean_absolute_difference_in_changes_between_members_as_percent_of_their_mean_size": 7.1}, "rev-vdW-DF2 against r²SCAN+rVV10": {"on_each_member's_sign": {"agree": 2, "disagree": 0}, "on_each_pair's_order": {"agree": 1, "disagree": 0}, "mean_difference": -0.125, "mean_absolute_difference_as_percent_of_the_mean_size": 10.1, "mean_absolute_difference_in_changes_between_members_as_percent_of_their_mean_size": 5.9}}}, {"quantity": "the energy to take off TiX₃(g), in eV", "methods_and_checks": ["r²SCAN+rVV10. Each value is one local removal from the lowest structure that a search found, with ligands from within 5 Å. What stays behind was only relaxed, so a value is an upper bound, and can jump by several eV between members with the atom that was within reach and how well its hole heals. All the methods share those structures, so their agreement doesn't make such a jump a trend in etching. None has been checked against a measurement. RPBE and rev-vdW-DF2 are single points on the r²SCAN+rVV10 structures and lattice, and of those only rev-vdW-DF2 has dispersion. The cell keeps the untreated lattice, so a modified layer can be strained. Energies have no zero-point, thermal or spin–orbit terms, and none is a barrier."], "members": [{"member": "F", "note": "Bonds cut: 3 Ti–F. It had 3 of its 3 ligands already.", "r²SCAN+rVV10": 3.45, "RPBE": 2.19, "rev-vdW-DF2": 3.21}, {"member": "Cl", "note": "Bonds cut: 1 Ti–O. It had 3 of its 3 ligands already.", "r²SCAN+rVV10": 3.77, "RPBE": 1.64, "rev-vdW-DF2": 3.69}], "agreement": {"margin": 0.03, "all methods": {"on_each_member's_sign": {"agree": 2, "disagree": 0}, "on_each_pair's_order": {"agree": 0, "disagree": 1}}, "RPBE against r²SCAN+rVV10": {"on_each_member's_sign": {"agree": 2, "disagree": 0}, "on_each_pair's_order": {"agree": 0, "disagree": 1}, "mean_difference": -1.7, "mean_absolute_difference_as_percent_of_the_mean_size": 47.0, "mean_absolute_difference_in_changes_between_members_as_percent_of_their_mean_size": 271.9}, "rev-vdW-DF2 against r²SCAN+rVV10": {"on_each_member's_sign": {"agree": 2, "disagree": 0}, "on_each_pair's_order": {"agree": 1, "disagree": 0}, "mean_difference": -0.16, "mean_absolute_difference_as_percent_of_the_mean_size": 4.4, "mean_absolute_difference_in_changes_between_members_as_percent_of_their_mean_size": 50.0}}}, {"quantity": "the energy to take off TiX₄(g), in eV", "methods_and_checks": ["r²SCAN+rVV10. Each value is one local removal from the lowest structure that a search found, with ligands from within 5 Å. What stays behind was only relaxed, so a value is an upper bound, and can jump by several eV between members with the atom that was within reach and how well its hole heals. All the methods share those structures, so their agreement doesn't make such a jump a trend in etching. None has been checked against a measurement. RPBE and rev-vdW-DF2 are single points on the r²SCAN+rVV10 structures and lattice, and of those only rev-vdW-DF2 has dispersion. The cell keeps the untreated lattice, so a modified layer can be strained. Energies have no zero-point, thermal or spin–orbit terms, and none is a barrier."], "members": [{"member": "F", "note": "Bonds cut: 3 Ti–F. It had 4 of its 4 ligands already.", "r²SCAN+rVV10": 1.54, "RPBE": -0.01, "rev-vdW-DF2": 1.08}, {"member": "Cl", "note": "Bonds cut: 1 Ti–O and 1 Ti–Cl. It had 3 of its 4 ligands, and took 1 from other atoms.", "r²SCAN+rVV10": 2.66, "RPBE": -0.06, "rev-vdW-DF2": 2.31}], "agreement": {"margin": 0.03, "all methods": {"on_each_member's_sign": {"agree": 0, "disagree": 1, "too_close_to_tell": 1}, "on_each_pair's_order": {"agree": 0, "disagree": 1}}, "RPBE against r²SCAN+rVV10": {"on_each_member's_sign": {"agree": 0, "disagree": 1, "too_close_to_tell": 1}, "on_each_pair's_order": {"agree": 0, "disagree": 1}, "mean_difference": -2.14, "mean_absolute_difference_as_percent_of_the_mean_size": 101.7, "mean_absolute_difference_in_changes_between_members_as_percent_of_their_mean_size": 104.5}, "rev-vdW-DF2 against r²SCAN+rVV10": {"on_each_member's_sign": {"agree": 2, "disagree": 0}, "on_each_pair's_order": {"agree": 1, "disagree": 0}, "mean_difference": -0.405, "mean_absolute_difference_as_percent_of_the_mean_size": 19.3, "mean_absolute_difference_in_changes_between_members_as_percent_of_their_mean_size": 9.8}}}]}